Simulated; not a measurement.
{"formula": "V12RhSn3", "space_group": "Pmmm", "property": "orbital make-up of the electronic states", "method": {"name": "r²SCAN, with Löwdin's projections of the states", "program": "our DFT code", "known_error": "In our tests on 61 crystals, our DFT code and VASP agreed within 0.05 eV on a centre and 1 point on a share nine times in ten, but another choice of orbitals often changes a share by 10 to 60% of itself, and typically moves a centre by 0.1 eV, or by 0.3 for an early metal's d and 0.7 for a metal's p."}, "notes": ["Our DFT code projects the states on free atoms' orbitals, made orthogonal by Löwdin's method, and our own script averages over energy, so counts and shares are approximate.", "A shell's centre is the mean energy of the middle 80% of its filled states, over all its element's atoms, and its marks are the means around their 10% and 90% points. Its count includes its share of the bonds, so a formally empty shell has one too.", "Energies are from the Fermi level, and states are counted down to −12 eV, or −17 for V 3d, Sn 5s and Sn 5p. A shell may have gaps between its marks, so its centre is a mean and needn't be a level. Weight in a distant band can pull a mark far out, and the centre too.", "Densities of states are of both spins, and are converged to about 5%, except beside narrow peaks and in dips. Those at the Fermi level are averaged over about 0.1 eV, so beside a steep edge they take in its tail.", "The rest of the states lies in shells that aren't named, such as most elements' outer s, or in no orbital, as between the atoms. Most metals' empty p shells aren't projected on, so their neighbours' counts and shares take in part of that weight.", "These states are calculated without spin–orbit coupling, which would split Sn 5p.", "The remaining notes are on the crystal's structure and ground state.", "r²SCAN can give a metal moments that are too large, or that the real one lacks, and can choose the wrong order."], "caution": "The crystal's structure or ground state is in some doubt; see the notes after the results.", "structure": {"cell": {"a": 4.917, "b": 4.916, "c": 9.83}, "sites": [["V", "2m", 0, 0.2603, 0], ["V", "2n", 0, 0.2482, 0.5], ["V", "2s", 0.5, 0, 0.1148], ["V", "2s", 0.5, 0, 0.3691], ["V", "4x", 0.2541, 0.5, 0.2398], ["Rh", "1f", 0.5, 0.5, 0], ["Sn", "1h", 0.5, 0.5, 0.5], ["Sn", "2q", 0, 0, 0.2487]], "relaxed_in": "r²SCAN", "starting_structure": "a guess, made by putting other elements into a known structure and scaling its cell"}, "values": {"filled_shells": {"V 3d": {"electrons_per_atom": 4.0, "centre_eV": -1.55, "lower_mark_eV": -3.7, "upper_mark_eV": -0.3}, "Rh 4d": {"electrons_per_atom": 8.2, "centre_eV": -3.49, "lower_mark_eV": -4.3, "upper_mark_eV": -1.7}, "Sn 5s": {"electrons_per_atom": 1.3, "centre_eV": -8.67, "lower_mark_eV": -9.6, "upper_mark_eV": -5.6}, "Sn 5p": {"electrons_per_atom": 3.2, "centre_eV": -3.53, "lower_mark_eV": -5.3, "upper_mark_eV": -1.5}}, "states_at_the_fermi_level_per_eV_per_atom": 0.9, "mean_states_per_eV_per_atom_in_ranges_from_the_fermi_level": {"−1.5 to 0 eV": 1.22, "−0.3 to 0 eV": 0.96, "0 to 0.3 eV": 0.8, "0 to 1.5 eV": 0.9}, "shares_at_the_fermi_level_percent": {"V 3d": 85, "Sn 5p": 3, "Rh 4d": 3, "the rest": 9}, "states_at_the_fermi_level_per_eV_per_atom_of_its_element": {"V 3d": 1.03, "Rh 4d": 0.36, "Sn 5s": 0.014, "Sn 5p": 0.14}}, "ground_state": {"method": "r²SCAN", "program": "our DFT code", "energy_above_hull_meV_per_atom": 42, "magnetic_order": "antiferromagnetic"}, "notes_on_the_results": {"notes": ["Within 1.5 eV of the Fermi level the density of states, per eV and atom and averaged over about 0.1 eV, is highest (1.61) at the lower end of that range. Within 1.5 eV of the Fermi level it is lowest (0.70) at +0.75 eV.", "The remaining notes are on the crystal's structure and ground state.", "In its magnetic order, a distortion shifts atoms by up to 0.02 Å, which is averaged out in the structure that is given."]}, "run_times": {"this_property": ["Our DFT code, r²SCAN single point with density of states (32 atoms, 112 k-points, 686-point k-mesh for the density of states, spin-polarised): 20 min on 16 vCPUs (AMD EPYC)."]}}